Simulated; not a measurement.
{"series": "Ordered monolayers: R–PO(OH)₂ → RPO₃* + H₂; bare Ru(0001); 3.97 molecules per nm²", "what_changes": "the tail", "about": "These values are gathered from the members' own records, and the series may have further members that aren't given here. A pair of members is compared in the methods that have both. The methods disagree on it if two put it in opposite orders, each by more than any stated margin, and it's otherwise too close to tell if one is within that margin. Signs are counted likewise. A percentage is null where the mean size is within the margin. Agreement between methods doesn't show that they're right.", "quantities": [{"quantity": "the energy of the equation, per molecule, in eV", "methods_and_checks": ["Plane-wave PAW DFT in VASP 6.6.1, at 0 K with no vibrations. rev-vdW-DF2 relaxed the structures, and r²SCAN+rVV10, optB88-vdW and BEEF-vdW are single points on those. These calculations missed our marks against measured monolayers, as their changes of work function are off by 69 to 87%, mostly too negative, and their energies are unchecked. A second, harder search of 55 random layers found a packing over 0.1 eV lower for 3 of them, by up to 0.3 eV (16%). It moved their changes of work function, which depend strongly on the packing, by about 0.14 eV (12%) on average, and by up to 1.6 eV."], "members": [{"member": "R = butyl", "rev-vdW-DF2": -2.23, "r²SCAN+rVV10": -2.46, "optB88-vdW": -2.42, "BEEF-vdW": -1.69}, {"member": "R = phenyl", "rev-vdW-DF2": -2.32, "r²SCAN+rVV10": -2.56, "optB88-vdW": -2.52, "BEEF-vdW": -1.81}, {"member": "R = octyl", "rev-vdW-DF2": -2.54, "r²SCAN+rVV10": -2.77, "optB88-vdW": -2.88, "BEEF-vdW": -1.97}, {"member": "R = dodecyl", "rev-vdW-DF2": -2.87, "r²SCAN+rVV10": -3.08, "optB88-vdW": -3.34, "BEEF-vdW": -2.22}, {"member": "R = octadecyl", "rev-vdW-DF2": -3.39, "r²SCAN+rVV10": -3.64, "optB88-vdW": -4.1, "BEEF-vdW": -2.6}], "agreement": {"margin": 0.1, "all methods": {"on_each_member's_sign": {"agree": 5, "disagree": 0}, "on_each_pair's_order": {"agree": 9, "disagree": 0, "too_close_to_tell": 1}}, "r²SCAN+rVV10 against rev-vdW-DF2": {"on_each_member's_sign": {"agree": 5, "disagree": 0}, "on_each_pair's_order": {"agree": 9, "disagree": 0, "too_close_to_tell": 1}, "mean_difference": -0.232, "mean_absolute_difference_as_percent_of_the_mean_size": 8.7, "mean_absolute_difference_in_changes_between_members_as_percent_of_their_mean_size": 3.1}, "optB88-vdW against rev-vdW-DF2": {"on_each_member's_sign": {"agree": 5, "disagree": 0}, "on_each_pair's_order": {"agree": 9, "disagree": 0, "too_close_to_tell": 1}, "mean_difference": -0.382, "mean_absolute_difference_as_percent_of_the_mean_size": 14.3, "mean_absolute_difference_in_changes_between_members_as_percent_of_their_mean_size": 45.6}, "BEEF-vdW against rev-vdW-DF2": {"on_each_member's_sign": {"agree": 5, "disagree": 0}, "on_each_pair's_order": {"agree": 9, "disagree": 0, "too_close_to_tell": 1}, "mean_difference": 0.612, "mean_absolute_difference_as_percent_of_the_mean_size": 22.9, "mean_absolute_difference_in_changes_between_members_as_percent_of_their_mean_size": 23.3}}}, {"quantity": "the change of work function, in eV", "methods_and_checks": ["Plane-wave PAW DFT in VASP 6.6.1, at 0 K with no vibrations. rev-vdW-DF2 relaxed the structures, and r²SCAN+rVV10, optB88-vdW and BEEF-vdW are single points on those. These calculations missed our marks against measured monolayers, as their changes of work function are off by 69 to 87%, mostly too negative, and their energies are unchecked. A second, harder search of 55 random layers found a packing over 0.1 eV lower for 3 of them, by up to 0.3 eV (16%). It moved their changes of work function, which depend strongly on the packing, by about 0.14 eV (12%) on average, and by up to 1.6 eV."], "members": [{"member": "R = butyl", "rev-vdW-DF2": -1.21, "r²SCAN+rVV10": -1.08, "optB88-vdW": -1.14, "BEEF-vdW": -0.94}, {"member": "R = phenyl", "rev-vdW-DF2": -1.34, "r²SCAN+rVV10": -1.22, "optB88-vdW": -1.27, "BEEF-vdW": -1.08}, {"member": "R = octyl", "rev-vdW-DF2": -1.2, "r²SCAN+rVV10": -1.07, "optB88-vdW": -1.12, "BEEF-vdW": -0.94}, {"member": "R = dodecyl", "rev-vdW-DF2": -1.18, "r²SCAN+rVV10": -1.04, "optB88-vdW": -1.1, "BEEF-vdW": -0.92}, {"member": "R = octadecyl", "rev-vdW-DF2": -1.15, "r²SCAN+rVV10": -1.03, "optB88-vdW": -1.08, "BEEF-vdW": -0.9}], "agreement": {"margin": 0.3, "all methods": {"on_each_member's_sign": {"agree": 5, "disagree": 0}, "on_each_pair's_order": {"agree": 0, "disagree": 0, "too_close_to_tell": 10}}, "r²SCAN+rVV10 against rev-vdW-DF2": {"on_each_member's_sign": {"agree": 5, "disagree": 0}, "on_each_pair's_order": {"agree": 0, "disagree": 0, "too_close_to_tell": 10}, "mean_difference": 0.128, "mean_absolute_difference_as_percent_of_the_mean_size": 10.5, "mean_absolute_difference_in_changes_between_members_as_percent_of_their_mean_size": null}, "optB88-vdW against rev-vdW-DF2": {"on_each_member's_sign": {"agree": 5, "disagree": 0}, "on_each_pair's_order": {"agree": 0, "disagree": 0, "too_close_to_tell": 10}, "mean_difference": 0.074, "mean_absolute_difference_as_percent_of_the_mean_size": 6.1, "mean_absolute_difference_in_changes_between_members_as_percent_of_their_mean_size": null}, "BEEF-vdW against rev-vdW-DF2": {"on_each_member's_sign": {"agree": 5, "disagree": 0}, "on_each_pair's_order": {"agree": 0, "disagree": 0, "too_close_to_tell": 10}, "mean_difference": 0.26, "mean_absolute_difference_as_percent_of_the_mean_size": 21.4, "mean_absolute_difference_in_changes_between_members_as_percent_of_their_mean_size": null}}}]}